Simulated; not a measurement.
{"material": "Fm-3m CaO(100) on Pm-3m PbTiO₃(100)", "family": "junctions of semiconductors and insulators", "design": {"substrate": "PbTiO3 Pm-3m", "film": "CaO", "fit": 1}, "method": "One abrupt interface between two stoichiometric slabs in vacuum, at 0 K, with the film strained to the substrate. Indices are on the axes of each space group's standard setting. Each crystal was relaxed beforehand in r²SCAN+rVV10 in VASP. The learned potential PET-MAD ranked its faces and endings, and with D3 chose the arrangement, and but for magnetic metals and some other magnets set the film's thinning and inner displacements and each slab's far face, which DFT holds as they are. r²SCAN+rVV10 in our DFT code (PAW, 480 eV, dipole correction) relaxed up to 6 Å on each side of the interface, and the same atoms of each slab alone, for up to three pairs of endings. The values are those of the pair with the highest work of separation less the cost of its two cuts, which is the potential's less what the bare slabs gain in DFT. Band edges are those of the unstrained bulk crystals in HSE06, plus any spin–orbit shift from r²SCAN in VASP, lined up by the atoms' potentials in each slab's middle, and followed to the interface along any field there.", "check_against_measurements": {"summary": "The valence offsets were compared with published measurements on 103 pairs, whatever face was measured, and the conduction offsets on 40, many of them derived from measured gaps. They were 0.91 and 0.93 eV off (root mean square). Half of the valence offsets were within 0.38 eV, but 19 missed by over 1 eV, and the worst by 3.9 eV. Sorted afterwards, those with a face that is said to be made neutral by a partly filled plane, or with a warning of a field, did no better than predicting no change, and those with a gap of over 6 eV were about 1.2 eV off. The work and the dipole are unchecked. About a fifth of the library was added after this comparison: most of its magnets, ordered alloys and semimetals, every crystal of over 24 atoms, and those with Pr, Nd or a noble gas.", "properties": {"valence offset": {"bar": "missed, with a mean error in a change of 0.92 eV, against a bar of 0.35 and 1.76 for predicting no change", "least_change_taken_as_resolved": "0.95 eV"}, "conduction offset": {"bar": "missed, with a mean error in a change of 0.70 eV, against a bar of 0.35 and 1.42 for predicting no change", "least_change_taken_as_resolved": "0.95 eV"}}}, "known_limit": "Our DFT code often warns that a k-mesh, which is shifted off Γ, lacks the crystal's symmetry. For 107 bulk crystals with that warning, the HSE06 gaps were within 0.1 eV of VASP's. Its effect on the slabs is untested.", "warnings": ["Nothing tests how far the two crystals would react in time, or whether this interface could be grown. Other faces, endings or oxygen contents can give very different values."], "substrate": {"formula": "PbTiO3", "space_group": "Pm-3m", "lattice_lengths_A": [3.93, 3.93, 3.93], "face": "(100)", "cells_in_the_ending": 1, "outer_planes_before_relaxing": "TiO₂, PbO at 2.0 Å", "on_the_relaxed_bare_face": "each element's outermost atom lies at a depth of 0.0 Å for O, 0.2 Å for Ti and 1.7 Å for Pb", "hse06_gap_eV": 2.71, "r2scan_rvv10_gap_without_spin_orbit_coupling_eV": 1.91, "spin_orbit_coupling_included": true, "bare_ionisation_energy_eV": 6.47, "bare_electron_affinity_eV": 3.76}, "film": {"formula": "CaO", "space_group": "Fm-3m", "lattice_lengths_A": [4.793, 4.793, 4.793], "face": "(100)", "cells_in_the_ending": 1, "outer_planes_before_relaxing": "CaO, CaO at 2.4 Å", "on_the_relaxed_bare_face": "each element's outermost atom lies at a depth of 0.0 Å for Ca and 0.0 Å for O", "note": "The lattice lengths are the unstrained crystal's, and the bare levels the strained film's.", "hse06_gap_eV": 5.31, "r2scan_rvv10_gap_without_spin_orbit_coupling_eV": 4.16, "spin_orbit_coupling_included": false, "bare_ionisation_energy_eV": 5.49, "bare_electron_affinity_eV": 0.18}, "fit": "5 cells of CaO(100) on 4 of PbTiO₃(100), with [031] along [010], in 61.8 Å² and 180 atoms; the film is strained by +3.7% and +3.7% in the plane and −1.5% along its normal", "values": {"valence_offset_eV": -1.3, "conduction_offset_eV": 1.31, "work_of_separation_J_per_m2": 1.27, "shortest_distance_across_A": 2.05, "interface_dipole_eV": -2.28, "alignment": "straddling (type I), with the lower conduction edge in PbTiO₃ and the higher valence edge in PbTiO₃"}, "standard_errors": {}, "definitions": {"valence_offset_eV": "The film's valence edge less the substrate's.", "conduction_offset_eV": "The film's conduction edge less the substrate's.", "work_of_separation_J_per_m2": "The energy to part the interface into two relaxed slabs, with the film still strained.", "shortest_distance_across_A": "The shortest distance between an atom of the substrate and one of the film.", "interface_dipole_eV": "How far joining raises the film's levels against the substrate's, from where a common vacuum level puts them."}, "search": ["the learned potential PET-MAD, with D3's dispersion, relaxed 32 placings of 2 pairs of endings, and has a work of separation of 1.34 J/m² for this one", "PbTiO₃ ends, before relaxing and in one cell of its face, in TiO₂, PbO at 2.0 Å", "CaO ends, before relaxing and in one cell of its face, in CaO, CaO at 2.4 Å"], "other_endings": ["in the same DFT with PbTiO₃ ending in PbO, TiO₂ at 2.0 Å, which ranks 0.67 J/m² behind: valence offset −0.91 eV, conduction offset +1.69 eV, dipole −0.73 eV and work of separation 0.57 J/m², with a bare ionisation energy of 5.30 eV for PbTiO₃ and Ca–O nearest across (its joined cell's furthest atom, of Pb, moved 0.66 Å)"], "bonding": "shortest distance across 2.05 Å (O–Ti, the film's atom first); contacts within 1.17 times their covalent radii and 0.7 Å of both atoms' shortest: O–Ti 6.5 per nm² at 2.05–2.28 Å, Ca–O 13.0 per nm² at 2.28–2.66 Å", "structure": {"cell_A": [[7.859, 0.0, 0.0], [0.0, 7.859, 0.0], [0.0, 0.0, 50.4]], "symbols": "Pb O Ti O O Pb O Ti O O Pb O Ti O O Pb O Ti O O Pb O Ti O O Pb O Ti O O Pb O Ti O O Pb O Ti O O Pb O Ti O O Pb O Ti O O Pb O Ti O O Pb O Ti O O Pb O Ti O O Pb O Ti O O Pb O Ti O O Pb O Ti O O Pb O Ti O O Pb O Ti O O Pb O Ti O O Pb O Ti O O Ca O Ca O Ca O Ca O Ca O Ca O Ca O Ca O Ca O Ca O Ca O Ca O Ca O Ca O Ca O Ca O Ca O Ca O Ca O Ca O Ca O Ca O Ca O Ca O Ca O Ca O Ca O Ca O Ca O Ca O Ca O Ca O Ca O Ca O Ca O Ca O Ca O Ca O Ca O Ca O", "substrate_atoms": 100, "positions_from_the_learned_potential_A": [[0.44, 0.05, 7.05], [1.83, 1.96, 7.04], [2.09, 1.99, 8.91], [7.82, 1.93, 8.96], [1.84, 7.85, 8.92], [0.21, 0.03, 10.97], [1.88, 1.95, 10.93], [1.96, 1.96, 12.9], [0.0, 1.96, 12.9], [1.96, 0.0, 12.9], [0.0, 0.0, 14.86], [1.96, 1.96, 14.86], [1.96, 1.96, 16.82], [0.0, 1.96, 16.82], [1.96, 0.0, 16.82], [0.0, 0.0, 18.79], [1.96, 1.96, 18.79], [2.0, 2.03, 20.77], [7.82, 1.96, 20.72], [1.87, 7.82, 20.76], [0.16, 7.82, 22.62], [1.8, 1.86, 22.73], [1.81, 1.64, 24.7], [7.79, 1.95, 24.76], [1.95, 7.69, 24.64], [0.44, 3.98, 7.05], [1.83, 5.89, 7.04], [2.09, 5.92, 8.91], [7.82, 5.86, 8.96], [1.84, 3.92, 8.92], [0.21, 3.96, 10.97], [1.88, 5.88, 10.93], [1.96, 5.89, 12.9], [0.0, 5.89, 12.9], [1.96, 3.93, 12.9], [0.0, 3.93, 14.86], [1.96, 5.89, 14.86], [1.96, 5.89, 16.82], [0.0, 5.89, 16.82], [1.96, 3.93, 16.82], [0.0, 3.93, 18.79], [1.96, 5.89, 18.79], [2.04, 5.89, 20.74], [7.84, 5.87, 20.71], [1.96, 3.9, 20.72], [0.09, 3.88, 23.11], [1.96, 5.8, 22.72], [2.26, 5.73, 24.6], [0.03, 5.89, 24.71], [2.0, 3.87, 24.73], [4.37, 0.05, 7.05], [5.76, 1.96, 7.04], [6.02, 1.99, 8.91], [3.89, 1.93, 8.96], [5.77, 7.85, 8.92], [4.14, 0.03, 10.97], [5.81, 1.95, 10.93], [5.89, 1.96, 12.9], [3.93, 1.96, 12.9], [5.89, 0.0, 12.9], [3.93, 0.0, 14.86], [5.89, 1.96, 14.86], [5.89, 1.96, 16.82], [3.93, 1.96, 16.82], [5.89, 0.0, 16.82], [3.93, 0.0, 18.79], [5.89, 1.96, 18.79], [5.97, 2.01, 20.75], [3.87, 1.9, 20.76], [5.87, 0.0, 20.77], [4.05, 0.1, 22.59], [5.77, 2.08, 22.71], [5.59, 2.11, 24.71], [3.77, 1.83, 24.61], [5.83, 0.13, 24.55], [4.37, 3.98, 7.05], [5.76, 5.89, 7.04], [6.02, 5.92, 8.91], [3.89, 5.86, 8.96], [5.77, 3.92, 8.92], [4.14, 3.96, 10.97], [5.81, 5.88, 10.93], [5.89, 5.89, 12.9], [3.93, 5.89, 12.9], [5.89, 3.93, 12.9], [3.93, 3.93, 14.86], [5.89, 5.89, 14.86], [5.89, 5.89, 16.82], [3.93, 5.89, 16.82], [5.89, 3.93, 16.82], [3.93, 3.93, 18.79], [5.89, 5.89, 18.79], [6.0, 5.91, 20.74], [3.91, 5.9, 20.75], [5.79, 3.94, 20.71], [4.14, 4.02, 22.65], [5.92, 5.89, 22.71], [6.06, 6.19, 24.63], [4.05, 5.99, 24.61], [5.79, 3.98, 24.72], [6.29, 7.1, 43.36], [7.07, 1.6, 43.34], [7.08, 1.6, 41.05], [6.28, 7.1, 41.04], [6.29, 7.1, 38.69], [7.07, 1.6, 38.69], [7.07, 1.6, 36.33], [6.29, 7.1, 36.33], [6.29, 7.1, 33.97], [7.07, 1.6, 33.97], [7.07, 1.6, 31.61], [6.29, 7.1, 31.61], [6.2, 7.07, 29.23], [7.13, 1.53, 29.28], [7.47, 1.72, 27.0], [6.02, 6.54, 26.73], [0.0, 3.96, 43.36], [0.78, 6.31, 43.34], [0.79, 6.32, 41.05], [7.86, 3.96, 41.04], [7.86, 3.96, 38.69], [0.79, 6.32, 38.69], [0.79, 6.32, 36.33], [7.86, 3.96, 36.33], [7.86, 3.96, 33.97], [0.79, 6.32, 33.97], [0.79, 6.32, 31.61], [7.86, 3.96, 31.61], [7.86, 3.97, 29.39], [0.71, 6.4, 29.27], [0.43, 6.21, 26.95], [7.86, 3.96, 27.23], [3.14, 5.53, 43.36], [3.93, 0.03, 43.34], [3.93, 0.03, 41.05], [3.14, 5.53, 41.04], [3.14, 5.53, 38.69], [3.93, 0.03, 38.69], [3.93, 0.03, 36.33], [3.14, 5.53, 36.33], [3.14, 5.53, 33.97], [3.93, 0.03, 33.97], [3.93, 0.03, 31.61], [3.14, 5.53, 31.61], [3.12, 5.62, 29.22], [3.93, 0.03, 29.25], [3.93, 7.82, 26.4], [2.62, 5.78, 26.8], [4.72, 2.38, 43.36], [5.5, 4.74, 43.34], [5.5, 4.74, 41.05], [4.71, 2.39, 41.04], [4.72, 2.39, 38.69], [5.5, 4.74, 38.69], [5.5, 4.74, 36.33], [4.72, 2.39, 36.33], [4.72, 2.39, 33.97], [5.5, 4.74, 33.97], [5.5, 4.74, 31.61], [4.72, 2.39, 31.61], [4.74, 2.29, 29.25], [5.42, 4.67, 29.27], [5.62, 4.37, 26.98], [5.29, 2.08, 26.71], [1.57, 0.81, 43.36], [2.36, 3.17, 43.34], [2.36, 3.17, 41.05], [1.57, 0.81, 41.04], [1.57, 0.81, 38.69], [2.36, 3.17, 38.69], [2.36, 3.17, 36.33], [1.57, 0.81, 36.33], [1.57, 0.81, 33.97], [2.36, 3.17, 33.97], [2.36, 3.17, 31.61], [1.57, 0.81, 31.61], [1.67, 0.83, 29.24], [2.43, 3.22, 29.28], [2.24, 3.55, 26.98], [1.86, 1.36, 26.75]], "relaxed_positions_A": [[0.44, 0.05, 7.05], [1.83, 1.96, 7.04], [2.09, 1.99, 8.91], [7.82, 1.93, 8.96], [1.84, 7.85, 8.92], [0.21, 0.03, 10.97], [1.88, 1.95, 10.93], [1.96, 1.96, 12.9], [0.0, 1.96, 12.9], [1.96, 0.0, 12.9], [0.0, 0.0, 14.86], [1.96, 1.96, 14.86], [1.96, 1.96, 16.82], [0.0, 1.96, 16.82], [1.96, 0.0, 16.82], [0.0, 0.0, 18.79], [1.96, 1.96, 18.79], [1.99, 2.03, 20.76], [7.82, 1.95, 20.72], [1.9, 7.82, 20.76], [0.11, 7.85, 22.62], [1.82, 1.86, 22.74], [1.81, 1.64, 24.69], [7.79, 1.95, 24.75], [1.96, 7.69, 24.66], [0.44, 3.98, 7.05], [1.83, 5.89, 7.04], [2.09, 5.92, 8.91], [7.82, 5.86, 8.96], [1.84, 3.92, 8.92], [0.21, 3.96, 10.97], [1.88, 5.88, 10.93], [1.96, 5.89, 12.9], [0.0, 5.89, 12.9], [1.96, 3.93, 12.9], [0.0, 3.93, 14.86], [1.96, 5.89, 14.86], [1.96, 5.89, 16.82], [0.0, 5.89, 16.82], [1.96, 3.93, 16.82], [0.0, 3.93, 18.79], [1.96, 5.89, 18.79], [2.01, 5.9, 20.74], [7.85, 5.88, 20.71], [1.96, 3.9, 20.72], [0.06, 3.89, 23.12], [1.98, 5.8, 22.73], [2.27, 5.73, 24.6], [0.03, 5.89, 24.72], [2.0, 3.87, 24.74], [4.37, 0.05, 7.05], [5.76, 1.96, 7.04], [6.02, 1.99, 8.91], [3.89, 1.93, 8.96], [5.77, 7.85, 8.92], [4.14, 0.03, 10.97], [5.81, 1.95, 10.93], [5.89, 1.96, 12.9], [3.93, 1.96, 12.9], [5.89, 0.0, 12.9], [3.93, 0.0, 14.86], [5.89, 1.96, 14.86], [5.89, 1.96, 16.82], [3.93, 1.96, 16.82], [5.89, 0.0, 16.82], [3.93, 0.0, 18.79], [5.89, 1.96, 18.79], [5.96, 2.0, 20.75], [3.88, 1.92, 20.76], [5.88, 0.0, 20.77], [4.02, 0.08, 22.58], [5.79, 2.07, 22.71], [5.58, 2.12, 24.7], [3.77, 1.83, 24.61], [5.83, 0.14, 24.57], [4.37, 3.98, 7.05], [5.76, 5.89, 7.04], [6.02, 5.92, 8.91], [3.89, 5.86, 8.96], [5.77, 3.92, 8.92], [4.14, 3.96, 10.97], [5.81, 5.88, 10.93], [5.89, 5.89, 12.9], [3.93, 5.89, 12.9], [5.89, 3.93, 12.9], [3.93, 3.93, 14.86], [5.89, 5.89, 14.86], [5.89, 5.89, 16.82], [3.93, 5.89, 16.82], [5.89, 3.93, 16.82], [3.93, 3.93, 18.79], [5.89, 5.89, 18.79], [5.98, 5.9, 20.74], [3.91, 5.9, 20.74], [5.81, 3.94, 20.71], [4.1, 4.0, 22.65], [5.93, 5.9, 22.71], [6.06, 6.2, 24.63], [4.06, 5.99, 24.63], [5.81, 3.98, 24.72], [6.29, 7.1, 43.36], [7.07, 1.59, 43.34], [7.08, 1.6, 41.05], [6.29, 7.1, 41.04], [6.29, 7.1, 38.69], [7.08, 1.6, 38.69], [7.08, 1.6, 36.33], [6.29, 7.1, 36.33], [6.29, 7.1, 33.97], [7.08, 1.6, 33.97], [7.08, 1.6, 31.61], [6.29, 7.1, 31.61], [6.21, 7.07, 29.22], [7.13, 1.53, 29.28], [7.45, 1.72, 27.0], [6.04, 6.57, 26.77], [0.0, 3.95, 43.36], [0.79, 6.31, 43.34], [0.79, 6.31, 41.05], [7.86, 3.95, 41.04], [7.86, 3.96, 38.69], [0.79, 6.31, 38.69], [0.79, 6.31, 36.33], [7.86, 3.96, 36.33], [7.86, 3.96, 33.97], [0.79, 6.31, 33.97], [0.79, 6.31, 31.61], [7.86, 3.96, 31.61], [7.86, 3.97, 29.38], [0.71, 6.39, 29.27], [0.46, 6.21, 26.95], [7.86, 3.96, 27.23], [3.15, 5.53, 43.36], [3.93, 0.02, 43.34], [3.94, 0.03, 41.05], [3.14, 5.53, 41.04], [3.15, 5.53, 38.69], [3.93, 0.03, 38.69], [3.93, 0.03, 36.33], [3.15, 5.53, 36.33], [3.15, 5.53, 33.97], [3.93, 0.03, 33.97], [3.93, 0.03, 31.61], [3.15, 5.53, 31.61], [3.12, 5.62, 29.22], [3.94, 0.03, 29.25], [3.93, 7.82, 26.41], [2.65, 5.77, 26.84], [4.72, 2.38, 43.36], [5.5, 4.74, 43.34], [5.51, 4.74, 41.05], [4.71, 2.38, 41.04], [4.72, 2.38, 38.69], [5.5, 4.74, 38.69], [5.5, 4.74, 36.33], [4.72, 2.38, 36.33], [4.72, 2.38, 33.97], [5.5, 4.74, 33.97], [5.5, 4.74, 31.61], [4.72, 2.38, 31.61], [4.74, 2.29, 29.24], [5.43, 4.67, 29.28], [5.62, 4.39, 26.97], [5.28, 2.1, 26.73], [1.58, 0.81, 43.36], [2.36, 3.17, 43.34], [2.36, 3.17, 41.05], [1.57, 0.81, 41.04], [1.57, 0.81, 38.69], [2.36, 3.17, 38.69], [2.36, 3.17, 36.33], [1.57, 0.81, 36.33], [1.57, 0.81, 33.97], [2.36, 3.17, 33.97], [2.36, 3.17, 31.61], [1.57, 0.81, 31.61], [1.67, 0.84, 29.23], [2.43, 3.22, 29.28], [2.24, 3.54, 26.98], [1.84, 1.34, 26.77]], "largest_force_eV_per_A": 0.057}, "run_times": ["structure search with the learned potential PET-MAD and D3 (180 atoms): 581 s on 16 vCPUs (Intel Xeon).", "r²SCAN+rVV10 potentials and edges of a bulk crystal in our DFT code, 2 runs (2 to 5 atoms): 4 to 7 s each on 16 vCPUs (AMD EPYC).", "HSE06 band edges of a bulk crystal in our DFT code, 2 runs (2 to 5 atoms): 5 to 9 s each on 16 vCPUs (AMD EPYC).", "r²SCAN+rVV10 relaxation of a slab in our DFT code, 5 runs (80 to 180 atoms): 43 to 392 s each on 16 vCPUs (AMD EPYC, Intel Xeon).", "r²SCAN+rVV10 single point of a slab in our DFT code, 5 runs (80 to 180 atoms): 45 to 537 s each on 16 vCPUs (Intel Xeon)."]}